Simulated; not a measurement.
{"formula": "V10Si6N", "space_group": "P-31m", "property": "magnetic ground state among collinear orders", "method": {"name": "r²SCAN", "program": "dft", "known_error": "On metals of V to Ni other than oxides and halides in our tests, it told rightly whether a magnet has a net moment or is an antiferromagnet in 82 of 96, made strong magnets' net moments 14% too large on average, and gave moments to 13 of 22 that have no magnetic order. Its competing phases and elements may have used any of our builds. Put on one zero, their energies agreed within 0.13 meV per atom in nine of ten, but about one magnetic run in fifty ended in another state."}, "notes": ["The moments are spins alone, and a site's is that within a sphere whose radius is about 0.4 of its atom's shortest bond.", "A label such as V1 counts that element's sites, in the structure's order.", "The polarisation is averaged over about 0.1 eV.", "Moments that are too large can reverse the polarisation's sign, as they do in iron.", "In our tests r²SCAN made most magnetic metals' net moments too large, a few by over half. A weak moment can be several times too large, and even a large one may not be real."], "caution": "Some of these results are doubtful; see the notes after them.", "values": {"magnetic_order": "ferromagnetic", "kind_of_order_is_decided_in_this_method": false, "net_moment_μB_per_formula_unit": 1.63, "magnetisation_T": 0.091, "site_moments_μB": {"V1": -0.05, "V3": 0.23, "N": -0.03}, "spin_polarisation_at_fermi_level_percent": 13, "list_of_orders": [{"order": "spins opposed in all of the V3–V3 pairs at 2.97 Å", "energy_meV_per_magnetic_atom": -0.1}, {"order": "parallel spins", "energy_meV_per_magnetic_atom": 0}, {"order": "no moments", "energy_meV_per_magnetic_atom": 1.4}]}, "structure": {"cell": {"a": 7.099, "c": 4.774}, "sites": [["V", "2c", "1/3", "2/3", 0], ["V", "2d", "1/3", "2/3", 0.5], ["V", "6k", 0.236, 0, 0.2428], ["Si", "6k", 0.4029, 0, 0.7416], ["N", "1a", 0, 0, 0]], "relaxed_in": "r²SCAN", "starting_structure": "a guess, made by putting other elements into another crystal's structure, and relaxing or resizing it with learned potentials"}, "ground_state": {"method": "r²SCAN", "program": "dft", "energy_above_hull_meV_per_atom": 0}, "notes_on_the_results": {"notes": ["By their coarse meshes of k-points, the list's energies can be several meV off.", "The magnetic order is undecided, since the lowest states are too close to rank with confidence. One of them has opposed spins and no net moment, and the values are for another. The pairs that N bridges at over 140° are V–N–V at 4.07 Å (180°). DFT often gives a metal weak moments that the real one lacks, so this one's may not be real.", "This is the lowest state found from ten collinear starts. The list's distances and energies, per magnetic atom, are from rougher runs with fewer k-points, on the structure relaxed from parallel spins. With the full k-points, and relaxed only where that promised a gain, the best other state lies 0.2 meV per magnetic atom higher. The atoms that count as magnetic here are 3/5 of the V."]}}